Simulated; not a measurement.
{"formula": "Ti10Ga6C", "space_group": "P-31m", "property": "magnetic ground state among collinear orders", "method": {"name": "r²SCAN", "program": "dft", "known_error": "On metals with no moment on V to Ni or in an f shell in our tests, it told rightly whether a magnet has a net moment or is an antiferromagnet in 4 of 7, gave moments to 7 of 18 that have no magnetic order, and made weak magnets' moments several times too large. Its competing phases and elements may have used one too. Put on one zero, their energies agreed within 0.13 meV per atom in nine of ten, but about one magnetic run in fifty ended in another state."}, "notes": ["The moments are spins alone, and a site's is that within a sphere whose radius is about 0.4 of its atom's shortest bond.", "A label such as Ti1 counts that element's sites, in the structure's order.", "r²SCAN can give a metal moments that are too large, or that the real one lacks, and can choose the wrong order."], "caution": "Some of these results are doubtful; see the notes after them.", "values": {"magnetic_order": "antiferromagnetic", "kind_of_order_is_decided_in_this_method": true, "net_moment_μB_per_formula_unit": 0.0, "site_moments_μB": {"Ti1": [0.5, -0.5], "Ti2": [0.52, -0.52]}, "list_of_orders": [{"order": "the ground state's order (spins opposed in none of the Ti1–Ti2 pairs at 2.65 Å, all of the Ti1–Ti1 pairs at 4.38 Å and all of the Ti2–Ti2 pairs at 4.38 Å)", "energy_meV_per_magnetic_atom": -5.9}, {"order": "spins opposed in none of the Ti1–Ti2 pairs at 2.65 Å, 2/3 of the Ti1–Ti1 pairs at 4.38 Å and 2/3 of the Ti2–Ti2 pairs at 4.38 Å", "energy_meV_per_magnetic_atom": -0.5}, {"order": "parallel spins", "energy_meV_per_magnetic_atom": 0}]}, "structure": {"cell": {"a": 7.579, "c": 5.313}, "sites": [["Ti", "2c", "1/3", "2/3", 0], ["Ti", "2d", "1/3", "2/3", 0.5], ["Ti", "6k", 0.2311, 0, 0.2378], ["Ga", "6k", 0.399, 0, 0.7448], ["C", "1a", 0, 0, 0]], "relaxed_in": "r²SCAN", "starting_structure": "a guess, made by putting other elements into another crystal's structure, and relaxing or resizing it with learned potentials"}, "ground_state": {"method": "r²SCAN", "program": "dft", "energy_above_hull_meV_per_atom": 0}, "notes_on_the_results": {"notes": ["By their coarse meshes of k-points, the list's energies can be several meV off.", "Spins are parallel out to 2.66 Å, and opposed in all of the Ti1–Ti1 pairs at 4.38 Å and in all of the Ti2–Ti2 pairs at 4.38 Å. The spins form alternating (100) layers, 2.2 to 4.4 Å apart.", "This is the lowest state found from 19 collinear starts. The list's distances and energies, per magnetic atom, are from rougher runs with fewer k-points, on the structure relaxed from parallel spins. With the two compared states relaxed and with the full k-points, this state lies 5.1 meV per magnetic atom below parallel spins. The list leaves out further states, from +0.1 up. The atoms that count as magnetic here are 2/5 of the Ti."]}}